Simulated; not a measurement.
{"formula": "CaLaGa3O7", "space_group": "P2_1", "property": "band gap", "method": {"name": "HSE06, without phonons or spin–orbit coupling, but for the values that name the coupling", "program": "dft", "known_error": "In our tests on crystals other than halides to which it gave 4 to 6 eV, HSE06 missed 14 measured band gaps by 0.4 eV on average, nearly always too narrow, and 28 edges of absorption by as much, either way."}, "caution": "The crystal's structure or ground state is in some doubt; see the notes after the results.", "values": {"band_gap_eV": 5.02, "gap_type": "direct", "valence_top_at": "Γ", "conduction_bottom_at": "Γ", "least_direct_gap_eV": 5.02, "band_gap_with_spin_orbit_eV": 5.01}, "structure": {"cell": {"a": 5.274, "b": 7.948, "c": 7.948, "beta": 89.73}, "sites": [["Ca", "2a", 0.0275, 0, 0.4226], ["La", "2a", 0.0006, 0.1817, 0.9047], ["Ga", "2a", 0.463, 0.4862, 0.8848], ["Ga", "2a", 0.4714, 0.1989, 0.598], ["Ga", "2a", 0.495, 0.3421, 0.2401], ["O", "2a", 0.1877, 0.6973, 0.3864], ["O", "2a", 0.1958, 0.9766, 0.1085], ["O", "2a", 0.2769, 0.4154, 0.0751], ["O", "2a", 0.2997, 0.0092, 0.6778], ["O", "2a", 0.2992, 0.6898, 0.866], ["O", "2a", 0.3033, 0.3602, 0.7242], ["O", "2a", 0.309, 0.2285, 0.3968]], "relaxed_in": "r²SCAN", "starting_structure": "a guess, made by putting other elements into another crystal's structure, and relaxing or resizing it with learned potentials"}, "ground_state": {"method": "r²SCAN", "program": "dft", "energy_above_hull_meV_per_atom": 0, "band_gap_eV": 3.96, "magnetic_order": "none"}, "notes_on_the_results": {"notes": ["The gap with spin–orbit coupling is HSE06's, less the 0.01 eV that the coupling takes from the gap in r²SCAN on this structure.", "The remaining notes are on the crystal's structure and ground state.", "Learned potentials relaxed some other structures of this formula and put them higher, and DFT didn't calculate them, so one may still be lower."]}, "run_times": {"this_property": ["HSE06 single point with band energies (24 atoms, 16 k-points, bands at 4 k-points): 27 s on 16 vCPUs (AMD EPYC).", "r²SCAN+SOC single point with band energies (24 atoms, 24 k-points, with a search for the band edges over many further k-points): 93 s on 16 vCPUs (AMD EPYC).", "Together these used 32 vCPU-minutes.", "Of these, the runs added for a study of the band edges with spin–orbit coupling (methods run: r²SCAN+SOC) used 25 vCPU-minutes.", "A calculation may also rest on runs that weren't added for it."]}}